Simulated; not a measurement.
{"material": "Im-3m W(100) on P2/c InTaO₄(010)", "family": "metals on semiconductors and insulators", "design": {"substrate": "InTaO4", "film": "W", "fit": 1}, "method": "One abrupt interface between two stoichiometric slabs in vacuum, at 0 K, with the film strained to the substrate. Indices are on the axes of each space group's standard setting. Each crystal was relaxed beforehand in r²SCAN+rVV10 in VASP. The learned potential PET-MAD ranked its faces and endings, and with D3 chose the arrangement, and but for magnetic metals and some other magnets set the film's thinning and inner displacements and each slab's far face, which DFT holds as they are. r²SCAN+rVV10 in our DFT code (PAW, 480 eV, dipole correction) relaxed up to 6 Å on each side of the interface, and the same atoms of each slab alone, for up to three pairs of endings. The values are those of the pair with the highest work of separation less the cost of its two cuts, which is the potential's less what the bare slabs gain in DFT. Band edges are those of the unstrained bulk crystals in HSE06, plus any spin–orbit shift from r²SCAN in VASP, lined up by the atoms' potentials in each slab's middle, and followed to the interface along any field there.", "check_against_measurements": {"summary": "The barriers were compared with published measurements on 249 pairs, whatever face was measured and with a pair's two barriers related by its measured gap, and were 0.45 eV off for electrons and 0.53 for holes (root mean square), with the largest misses on wide gaps. Their differences between two substrates under one metal beat predicting none, though for electrons only narrowly without the gaps of over 5 eV, but those between two metals on one substrate didn't: they were 0.44 eV off against 0.38, though 70% of those measured at 0.2 eV or more had the right sign. The works were compared with those of 62 pairs, mostly from liquid drops on ceramics or glass and then raised by 28% (the median by which the solid metals' calculated surface energies exceed their liquids' measured surface tensions), and were 0.76 J/m² too high on average, most of all on nitrides, SiC and diamond, and their differences were worse than predicting none (1.04 against 0.54 J/m²). The dipole is unchecked. Where two metals' barriers were calculated to differ by 0.65 eV or more, the measured difference was typically a third of that, so a ranking of metals is the calculation's, and may not hold in real contacts. The 25 electron barriers that were calculated at 0.6 eV or less, with 1.5 eV or more for holes, were 0.5 eV too low on average. About a fifth of the library was added after this comparison: most of its magnets, ordered alloys and semimetals, every crystal of over 24 atoms, and those with Pr, Nd or a noble gas. Eleven electron barriers with those metals, seven of them Cr's, were then 0.77 eV off, or 0.43 without Cr on BN, which was 2.2 eV too low. Three more were stopped unfinished.", "properties": {"electron barrier": {"bar": "missed, with an error in a change of substrate of 0.63 eV, against a bar of 0.40 and 1.31 for predicting no change", "least_change_taken_as_resolved": "0.65 eV"}, "hole barrier": {"bar": "missed, with an error in a change of substrate of 0.80 eV, against a bar of 0.40 and 1.71 for predicting no change", "least_change_taken_as_resolved": "0.8 eV"}}, "failed": {"a barrier's change between two metals on one substrate": "an error of 0.44 eV, against a bar of 0.40 and 0.38 for predicting no change", "work of separation": "an error in a change of 1.04 J/m², against a bar of 0.45 and 0.54 for predicting no change"}}, "known_limit": "Against measurements of liquid metals on crystals with a gap, this method's works of separation did worse than predicting no change. They are those of ideal, clean faces, and can be many times the measured ones, above all on diamond, SiC and nitrides.", "warnings": ["Nothing tests how far the two crystals would react in time, or whether this interface could be grown. Other faces, endings or oxygen contents can give very different values."], "caution": "Some of these results are doubtful; see the notes after them.", "substrate": {"formula": "InTaO4", "space_group": "P2/c", "lattice_lengths_A": [4.837, 5.782, 5.162], "face": "(010)", "cells_in_the_ending": 1, "outer_planes_before_relaxing": "O₂, In at 0.3 Å, Ta at 1.2 Å, O₂ at 1.6 Å", "on_the_relaxed_bare_face": "each element's outermost atom lies at a depth of 0.0 Å for O, 0.5 Å for In and 1.1 Å for Ta", "hse06_gap_eV": 5.36, "r2scan_rvv10_gap_without_spin_orbit_coupling_eV": 4.31, "spin_orbit_coupling_included": true, "bare_ionisation_energy_eV": 8.05, "bare_electron_affinity_eV": 2.69}, "film": {"formula": "W", "space_group": "Im-3m", "lattice_lengths_A": [3.159, 3.159, 3.159], "face": "(100)", "cells_in_the_ending": 1, "outer_planes_before_relaxing": "W, W at 1.6 Å", "note": "The lattice lengths are the unstrained crystal's, and the bare levels the strained film's.", "bare_work_function_eV": 4.32}, "fit": "5 cells of W(100) on 2 of InTaO₄(010), with [012] along [101], in 49.9 Å² and 136 atoms; the film is strained by +3.5% and −3.4% in the plane and +0.2% along its normal", "values": {"electron_barrier_eV": 0.94, "hole_barrier_eV": 4.42, "work_of_separation_J_per_m2": 2.92, "shortest_distance_across_A": 2.05, "interface_dipole_eV": 0.68}, "standard_errors": {}, "definitions": {"electron_barrier_eV": "The substrate's conduction edge less the Fermi level.", "hole_barrier_eV": "The Fermi level less the substrate's valence edge.", "work_of_separation_J_per_m2": "The energy to part the interface into two relaxed slabs, with the film still strained.", "shortest_distance_across_A": "The shortest distance between an atom of the substrate and one of the film.", "interface_dipole_eV": "How far joining raises the film's levels against the substrate's, from where a common vacuum level puts them."}, "search": ["the learned potential PET-MAD, with D3's dispersion, relaxed 32 placings, and has a work of separation of 2.91 J/m² for this one", "InTaO₄ ends, before relaxing and in one cell of its face, in O₂, In at 0.3 Å, Ta at 1.2 Å, O₂ at 1.6 Å"], "other_endings": [], "bonding": "shortest distance across 2.05 Å (W–O, the film's atom first); contacts within 1.17 times their covalent radii and 0.7 Å of both atoms' shortest: W–O 12.0 per nm² at 2.05–2.56 Å, W–In 4.0 per nm² at 2.71–2.95 Å", "structure": {"cell_A": [[-4.718, 5.161, 0.0], [-4.957, -5.161, 0.0], [0.0, 0.0, 48.0]], "symbols": "O O In Ta O O O O Ta In O O O O In Ta O O O O Ta In O O O O In Ta O O O O Ta In O O O O In Ta O O O O Ta In O O O O In Ta O O O O Ta In O O O O In Ta O O O O Ta In O O O O In Ta O O O O Ta In O O O O In Ta O O O O Ta In O O W W W W W W W W W W W W W W W W W W W W W W W W W W W W W W W W W W W W W W W W", "substrate_atoms": 96, "positions_from_the_learned_potential_A": [[-3.53, 2.28, 6.76], [-1.25, 0.31, 6.76], [-4.75, 3.88, 7.3], [-2.39, 1.29, 7.88], [-8.32, -0.27, 8.4], [-6.25, -2.31, 8.4], [-1.37, 0.31, 9.55], [-3.41, 2.28, 9.55], [-7.29, -1.29, 9.99], [-4.81, 1.29, 10.8], [-6.05, -2.07, 11.17], [-8.52, -0.51, 11.17], [-3.63, 2.07, 12.53], [-1.15, 0.51, 12.53], [-4.75, 3.87, 12.87], [-2.39, 1.29, 13.73], [-8.3, -0.33, 14.14], [-6.27, -2.25, 14.14], [-1.37, 0.33, 15.32], [-3.41, 2.25, 15.32], [-7.29, -1.29, 15.73], [-4.81, 1.29, 16.59], [-6.05, -2.07, 16.93], [-8.52, -0.51, 16.93], [-3.63, 2.07, 18.31], [-1.15, 0.51, 18.31], [-4.75, 3.87, 18.65], [-2.39, 1.29, 19.51], [-8.3, -0.33, 19.92], [-6.27, -2.25, 19.92], [-1.37, 0.33, 21.1], [-3.41, 2.25, 21.1], [-7.29, -1.29, 21.51], [-4.81, 1.29, 22.37], [-6.05, -2.07, 22.71], [-8.52, -0.51, 22.71], [-3.62, 2.06, 24.1], [-1.16, 0.5, 24.11], [-4.73, 3.87, 24.34], [-2.39, 1.28, 25.29], [-8.37, -0.3, 25.72], [-6.26, -2.26, 25.73], [-1.35, 0.32, 26.89], [-3.41, 2.25, 26.86], [-7.38, -1.26, 27.2], [-4.67, 1.0, 28.05], [-6.05, -1.79, 28.5], [-8.36, -0.67, 28.74], [-3.65, -2.88, 6.76], [-6.09, 0.31, 6.76], [-4.87, -1.29, 7.3], [-7.23, 1.29, 7.88], [-3.48, -0.27, 8.4], [-6.13, 2.85, 8.4], [-6.21, 0.31, 9.55], [-3.53, -2.88, 9.55], [-2.45, -1.29, 9.99], [-4.93, -3.87, 10.8], [-5.93, 3.09, 11.17], [-3.69, -0.51, 11.17], [-3.75, -3.09, 12.53], [-5.99, 0.51, 12.53], [-4.87, -1.29, 12.87], [-7.23, 1.29, 13.73], [-3.47, -0.33, 14.14], [-6.15, 2.91, 14.14], [-6.21, 0.33, 15.32], [-3.53, -2.91, 15.32], [-2.45, -1.29, 15.73], [-4.93, -3.87, 16.59], [-5.93, 3.09, 16.93], [-3.69, -0.51, 16.93], [-3.75, -3.09, 18.31], [-5.99, 0.51, 18.31], [-4.87, -1.29, 18.65], [-7.23, 1.29, 19.51], [-3.47, -0.33, 19.92], [-6.15, 2.91, 19.92], [-6.21, 0.33, 21.1], [-3.53, -2.91, 21.1], [-2.45, -1.29, 21.51], [-4.93, -3.87, 22.37], [-5.93, 3.09, 22.71], [-3.69, -0.51, 22.71], [-3.75, -3.08, 24.08], [-6.0, 0.5, 24.09], [-4.86, -1.28, 24.41], [-7.23, 1.3, 25.26], [-3.52, -0.3, 25.82], [-6.1, 2.9, 25.66], [-6.24, 0.34, 26.83], [-3.52, -2.87, 26.82], [-2.29, -1.37, 27.24], [-4.99, -3.69, 28.14], [-5.93, 2.92, 28.5], [-3.36, -0.83, 28.79], [-4.84, -0.11, 41.24], [-5.77, 1.96, 39.84], [-4.85, -0.1, 38.19], [-5.77, 1.96, 36.65], [-4.86, -0.11, 35.04], [-5.77, 1.96, 33.52], [-4.89, -0.11, 31.87], [-6.84, -1.2, 30.34], [-3.8, 2.99, 41.24], [-4.73, 5.06, 39.84], [-3.81, 2.99, 38.19], [-4.73, 5.06, 36.65], [-3.81, 2.99, 35.04], [-4.72, 5.06, 33.5], [-3.8, 2.94, 31.88], [-5.75, 2.09, 30.39], [-1.97, -1.14, 41.24], [-2.89, 0.93, 39.84], [-1.97, -1.14, 38.19], [-2.89, 0.93, 36.65], [-1.97, -1.13, 35.05], [-2.89, 0.93, 33.5], [-1.94, -1.12, 31.92], [-3.9, -2.06, 30.41], [-5.88, -3.2, 41.24], [-6.81, -1.14, 39.84], [-5.89, -3.2, 38.19], [-6.81, -1.14, 36.65], [-5.89, -3.2, 35.04], [-6.82, -1.14, 33.49], [-5.91, -3.2, 31.85], [-2.92, 0.75, 30.4], [-7.72, 0.93, 41.24], [-3.93, -2.17, 39.84], [-7.73, 0.93, 38.19], [-3.93, -2.17, 36.65], [-7.73, 0.93, 35.04], [-3.94, -2.17, 33.5], [-7.71, 0.97, 31.86], [-9.55, -0.08, 30.41]], "relaxed_positions_A": [[-3.53, 2.28, 6.76], [-1.25, 0.31, 6.76], [-4.75, 3.88, 7.3], [-2.39, 1.29, 7.88], [-8.32, -0.27, 8.4], [-6.25, -2.31, 8.4], [-1.37, 0.31, 9.55], [-3.41, 2.28, 9.55], [-7.29, -1.29, 9.99], [-4.81, 1.29, 10.8], [-6.05, -2.07, 11.17], [-8.52, -0.51, 11.17], [-3.63, 2.07, 12.53], [-1.15, 0.51, 12.53], [-4.75, 3.87, 12.87], [-2.39, 1.29, 13.73], [-8.3, -0.33, 14.14], [-6.27, -2.25, 14.14], [-1.37, 0.33, 15.32], [-3.41, 2.25, 15.32], [-7.29, -1.29, 15.73], [-4.81, 1.29, 16.59], [-6.05, -2.07, 16.93], [-8.52, -0.51, 16.93], [-3.63, 2.07, 18.31], [-1.15, 0.51, 18.31], [-4.75, 3.87, 18.65], [-2.39, 1.29, 19.51], [-8.3, -0.33, 19.92], [-6.27, -2.25, 19.92], [-1.37, 0.33, 21.1], [-3.41, 2.25, 21.1], [-7.29, -1.29, 21.51], [-4.81, 1.29, 22.37], [-6.05, -2.07, 22.71], [-8.52, -0.51, 22.71], [-3.62, 2.06, 24.08], [-1.17, 0.5, 24.07], [-4.74, 3.87, 24.38], [-2.39, 1.27, 25.29], [-8.37, -0.3, 25.72], [-6.25, -2.28, 25.74], [-1.36, 0.3, 26.84], [-3.42, 2.26, 26.84], [-7.4, -1.26, 27.24], [-4.65, 0.98, 28.12], [-6.08, -1.8, 28.53], [-8.36, -0.64, 28.75], [-3.65, -2.88, 6.76], [-6.09, 0.31, 6.76], [-4.87, -1.29, 7.3], [-7.23, 1.29, 7.88], [-3.48, -0.27, 8.4], [-6.13, 2.85, 8.4], [-6.21, 0.31, 9.55], [-3.53, -2.88, 9.55], [-2.45, -1.29, 9.99], [-4.93, -3.87, 10.8], [-5.93, 3.09, 11.17], [-3.69, -0.51, 11.17], [-3.75, -3.09, 12.53], [-5.99, 0.51, 12.53], [-4.87, -1.29, 12.87], [-7.23, 1.29, 13.73], [-3.47, -0.33, 14.14], [-6.15, 2.91, 14.14], [-6.21, 0.33, 15.32], [-3.53, -2.91, 15.32], [-2.45, -1.29, 15.73], [-4.93, -3.87, 16.59], [-5.93, 3.09, 16.93], [-3.69, -0.51, 16.93], [-3.75, -3.09, 18.31], [-5.99, 0.51, 18.31], [-4.87, -1.29, 18.65], [-7.23, 1.29, 19.51], [-3.47, -0.33, 19.92], [-6.15, 2.91, 19.92], [-6.21, 0.33, 21.1], [-3.53, -2.91, 21.1], [-2.45, -1.29, 21.51], [-4.93, -3.87, 22.37], [-5.93, 3.09, 22.71], [-3.69, -0.51, 22.71], [-3.75, -3.08, 24.07], [-6.01, 0.49, 24.07], [-4.86, -1.29, 24.46], [-7.23, 1.29, 25.28], [-3.52, -0.3, 25.8], [-6.1, 2.88, 25.66], [-6.23, 0.32, 26.83], [-3.52, -2.89, 26.82], [-2.28, -1.38, 27.26], [-5.04, -3.67, 28.18], [-5.89, 2.96, 28.51], [-3.44, -0.95, 28.73], [-4.81, -0.08, 41.26], [-5.74, 1.99, 39.87], [-4.82, -0.07, 38.22], [-5.74, 1.99, 36.67], [-4.83, -0.07, 35.07], [-5.75, 1.99, 33.54], [-4.86, -0.09, 31.9], [-6.84, -1.16, 30.36], [-3.78, 3.02, 41.26], [-4.7, 5.09, 39.87], [-3.78, 3.02, 38.22], [-4.7, 5.09, 36.67], [-3.78, 3.02, 35.07], [-4.69, 5.09, 33.52], [-3.78, 2.96, 31.91], [-5.75, 2.14, 30.41], [-1.94, -1.11, 41.26], [-2.86, 0.96, 39.87], [-1.94, -1.1, 38.22], [-2.87, 0.96, 36.67], [-1.94, -1.1, 35.08], [-2.86, 0.96, 33.53], [-1.92, -1.09, 31.94], [-3.88, -2.01, 30.44], [-5.85, -3.17, 41.26], [-6.78, -1.1, 39.87], [-5.86, -3.17, 38.22], [-6.78, -1.1, 36.67], [-5.86, -3.17, 35.07], [-6.79, -1.1, 33.51], [-5.87, -3.18, 31.89], [-2.83, 0.85, 30.44], [-7.69, 0.96, 41.26], [-3.9, -2.14, 39.87], [-7.7, 0.96, 38.22], [-3.9, -2.14, 36.67], [-7.7, 0.96, 35.07], [-3.91, -2.13, 33.53], [-7.69, 1.01, 31.91], [-9.56, -0.03, 30.42]], "largest_force_eV_per_A": 0.056}, "notes_on_the_results": {"warnings": ["The crystals have begun to react or mix, and the values include that. These atoms have lost at least half of their shortest bonds to their own crystal, and are bonded to the other: 1 O of InTaO₄ (from In to W)."]}, "run_times": ["structure search with the learned potential PET-MAD and D3 (136 atoms): 275 s on 16 vCPUs (AMD EPYC).", "r²SCAN+rVV10 potentials and edges of a bulk crystal in our DFT code (12 atoms): 5 s on 16 vCPUs (AMD EPYC).", "HSE06 band edges of a bulk crystal in our DFT code (12 atoms): 8 s on 16 vCPUs (AMD EPYC).", "r²SCAN+rVV10 relaxation of a slab in our DFT code, 3 runs (40 to 136 atoms): 65 to 223 s each on 16 vCPUs (Intel Xeon).", "r²SCAN+rVV10 single point of a slab in our DFT code (136 atoms): 224 s on 60 vCPUs (Intel Xeon).", "r²SCAN+rVV10 single point of a slab in our DFT code, 2 runs (40 to 96 atoms): 101 to 237 s each on 16 vCPUs (Intel Xeon)."]}